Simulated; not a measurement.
{"material": "amorphous Si₆₆Al₁₉Ti₉Mg₆ oxide", "family": "silicate, aluminate and oxynitride glasses", "design": {"Al": 19, "Mg": 6, "Sr": 0, "La": 0, "Y": 0, "Sc": 0, "Ta": 0, "Ti": 9, "nitrogen": 0}, "nominal_atomic_percent": {"Si": 23.2, "Al": 6.68, "Ti": 3.16, "Mg": 2.11, "O": 64.85}, "method": "One small cell of this glass, which a learned potential quenched from the melt. r²SCAN in the DFT code relaxed the atoms without spin, in a cell whose volume the potential had set, and HSE06 was run on the result. A gap lies between a cell's highest filled and lowest empty levels at Γ, so tail and defect states count. The formation energy is from the elements' crystals and O₂ and N₂ molecules, with no correction. The quench is many orders of magnitude faster than any real melt's, and the glass has no hydrogen or pores, so a deposited film may be denser or lighter. This composition may crystallise or unmix when it is really melted.", "check_against_measurements": "None of these values has been checked against measurements.", "atoms_in_the_cell": {"Al": 6, "Mg": 1, "O": 52, "Si": 18, "Ti": 3}, "shows_crystalline_order": false, "formation_energy_ev_per_atom": -2.989, "r2scan_gap_ev": 3.005, "hse06_gap_ev": 4.327, "relaxation": {"converged": true, "steps": 5, "energy_change_ev": -0.095, "largest_force_left_ev_per_angstrom": 0.037}, "structure_from_the_learned_potential": {"cubic_cell_side_angstrom": 10.503, "positions_angstrom": {"Al": [[6.889, 5.547, 5.474], [2.411, 5.706, 3.327], [8.216, 7.841, 1.835], [4.307, 10.148, 4.318], [4.328, 7.807, 8.917], [0.411, 7.211, 6.964]], "Mg": [[4.623, 4.275, 4.505]], "O": [[1.154, 4.634, 3.876], [9.253, 5.531, 9.683], [8.482, 5.302, 6.018], [7.383, 3.961, 8.624], [5.988, 4.204, 6.206], [3.778, 1.017, 5.236], [4.377, 10.411, 2.64], [3.257, 8.813, 4.772], [6.376, 5.034, 3.824], [0.487, 9.541, 3.697], [3.141, 3.482, 5.621], [5.943, 0.908, 0.755], [10.043, 8.123, 5.82], [9.898, 0.416, 7.364], [1.493, 2.0, 4.262], [7.045, 9.364, 7.344], [3.447, 0.303, 0.178], [3.389, 5.867, 4.836], [8.113, 7.814, 9.221], [9.304, 3.099, 10.378], [7.462, 9.33, 1.486], [9.703, 7.628, 0.773], [0.112, 7.476, 8.633], [5.812, 9.667, 5.096], [4.021, 2.35, 1.692], [4.949, 3.367, 8.377], [8.434, 1.281, 1.434], [2.723, 4.73, 7.906], [7.3, 6.416, 1.787], [0.468, 5.453, 6.417], [9.148, 8.05, 3.304], [9.91, 3.26, 5.13], [5.675, 8.693, 9.488], [4.409, 8.502, 7.107], [2.183, 7.17, 6.689], [3.522, 4.239, 10.4], [10.36, 2.783, 2.413], [8.672, 10.209, 5.054], [2.873, 8.506, 9.486], [8.117, 3.889, 2.168], [6.366, 7.135, 5.92], [5.774, 4.322, 1.282], [1.711, 1.671, 6.885], [1.787, 9.605, 6.864], [1.694, 7.076, 2.559], [1.358, 0.206, 9.138], [1.322, 9.448, 0.937], [7.075, 1.873, 7.038], [9.755, 3.666, 7.782], [3.616, 4.703, 2.575], [4.634, 6.113, 8.873], [7.74, 10.432, 9.652]], "Si": [[9.689, 9.007, 4.541], [8.916, 4.06, 9.132], [4.209, 3.895, 1.307], [4.432, 0.814, 1.34], [6.349, 3.307, 7.536], [2.54, 1.964, 5.508], [4.016, 4.626, 8.894], [2.891, 8.58, 6.285], [9.725, 4.366, 6.307], [1.041, 0.37, 7.579], [9.493, 7.114, 9.702], [9.05, 2.777, 1.453], [0.463, 3.184, 3.856], [7.133, 9.053, 9.024], [7.397, 0.239, 0.756], [2.272, 9.825, 10.167], [5.923, 8.612, 6.26], [6.903, 4.953, 2.261]], "Ti": [[8.228, 0.432, 6.662], [0.598, 8.421, 2.214], [2.37, 5.16, 6.202]]}}, "structure_relaxed_by_dft": {"cubic_cell_side_angstrom": 10.503, "positions_angstrom": {"Al": [[6.898, 5.542, 5.478], [2.398, 5.719, 3.324], [8.191, 7.863, 1.833], [4.305, 10.121, 4.294], [4.34, 7.801, 8.924], [0.402, 7.212, 6.974]], "Mg": [[4.599, 4.275, 4.493]], "O": [[1.161, 4.627, 3.877], [9.246, 5.546, 9.68], [8.49, 5.292, 6.024], [7.395, 3.973, 8.624], [5.992, 4.203, 6.212], [3.757, 0.984, 5.222], [4.387, 10.397, 2.619], [3.269, 8.787, 4.772], [6.365, 5.035, 3.826], [0.505, 9.512, 3.716], [3.117, 3.461, 5.59], [5.933, 0.941, 0.74], [10.001, 8.116, 5.833], [9.896, 0.388, 7.386], [1.495, 1.979, 4.23], [7.052, 9.369, 7.346], [3.45, 0.312, 0.166], [3.372, 5.855, 4.852], [8.105, 7.83, 9.234], [9.301, 3.114, 10.385], [7.443, 9.348, 1.456], [9.69, 7.643, 0.783], [0.11, 7.493, 8.643], [5.811, 9.654, 5.095], [4.016, 2.353, 1.718], [4.982, 3.35, 8.391], [8.422, 1.295, 1.429], [2.792, 4.729, 7.882], [7.287, 6.429, 1.787], [0.47, 5.444, 6.426], [9.122, 8.084, 3.304], [9.93, 3.253, 5.141], [5.67, 8.717, 9.499], [4.414, 8.481, 7.113], [2.166, 7.165, 6.688], [3.534, 4.25, 10.395], [10.345, 2.789, 2.412], [8.68, 10.234, 5.071], [2.881, 8.504, 9.483], [8.108, 3.905, 2.165], [6.393, 7.135, 5.939], [5.764, 4.326, 1.292], [1.677, 1.659, 6.86], [1.797, 9.602, 6.856], [1.654, 7.081, 2.563], [1.352, 0.205, 9.147], [1.338, 9.435, 0.942], [7.12, 1.89, 7.017], [9.76, 3.66, 7.788], [3.603, 4.709, 2.578], [4.691, 6.107, 8.881], [7.726, 10.458, 9.632]], "Si": [[9.696, 9.004, 4.541], [8.928, 4.069, 9.135], [4.207, 3.898, 1.315], [4.432, 0.824, 1.336], [6.377, 3.308, 7.538], [2.528, 1.938, 5.487], [4.065, 4.624, 8.901], [2.897, 8.557, 6.28], [9.727, 4.355, 6.314], [1.053, 0.352, 7.581], [9.488, 7.139, 9.714], [9.035, 2.79, 1.455], [0.467, 3.171, 3.854], [7.126, 9.07, 9.038], [7.385, 0.263, 0.737], [2.281, 9.824, 10.174], [5.92, 8.606, 6.263], [6.892, 4.969, 2.258]], "Ti": [[8.24, 0.414, 6.682], [0.576, 8.418, 2.198], [2.364, 5.13, 6.198]]}}, "run_times": ["a learned potential's quench at 7 K/ps in LAMMPS, 4 melts to a run, 4 runs (398 to 401 atoms): 3,956 to 4,018 s each on 4 vCPUs (AMD EPYC).", "a learned potential's quench of 6 small cells in LAMMPS (82 atoms): 204 s on 4 vCPUs (AMD EPYC).", "r²SCAN relaxation, 6 runs (80 to 83 atoms): 20 to 87 s each on 16 vCPUs (AMD EPYC).", "r²SCAN single point, 6 runs (80 to 83 atoms): 7 to 14 s each on 16 vCPUs (AMD EPYC, Intel Xeon).", "HSE06 single point, 6 runs (80 to 83 atoms): 19 to 29 s each on 16 vCPUs (AMD EPYC, Intel Xeon)."]}